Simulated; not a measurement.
{"formula": "KGdTa2O7", "space_group": "P4/mmm", "property": "effective masses", "method": {"name": "r²SCAN without spin–orbit coupling or phonons, as the bare bands' conductivity masses, averaged over each edge's carriers at 300 K", "program": "The DFT code and BoltzTraP2 26.3.1", "known_error": "We have no test on magnets, whose masses depend strongly on the functional."}, "notes": ["A carrier's mass is the harmonic mean over directions.", "The distance to the next band is the least at one k-point, among the states within 0.1 eV of the edge.", "The moments are held in their order, which a real crystal may have lost at 300 K. Another order, even of nearly the same energy, can halve or double a heavy mass.", "Values are capped at 50 mₑ. A heavier mass is only rough, and the interpolation's noise can make it far too light.", "The remaining notes are on the crystal's structure and ground state.", "The gap in r²SCAN is typically 20 to 30% too narrow, by our tests.", "r²SCAN can choose the wrong magnetic order, or give one to a crystal that really has none."], "values": {"electron_mass_mₑ": 0.55, "electron_masses_by_direction_mₑ": {"in the ab plane": 0.37, "along c": "over 50"}, "electron_density_of_states_mass_mₑ": 1.3, "effective_density_of_conduction_states_at_300_K_per_cm3": 3.6e+19, "distance_to_the_next_conduction_band_of_its_spin_eV": 0.08, "hole_mass_mₑ": 2.8, "hole_masses_by_direction_mₑ": {"in the ab plane": 1.9, "along c": "over 50"}, "hole_density_of_states_mass_mₑ": 5.8, "effective_density_of_valence_states_at_300_K_per_cm3": 3.5e+20, "distance_to_the_next_valence_band_of_its_spin_eV": 0.0}, "structure": {"cell": {"a": 3.839, "c": 11.045}, "sites": [["K", "1a", 0, 0, 0], ["Gd", "1b", 0, 0, 0.5], ["Ta", "2h", 0.5, 0.5, 0.2979], ["O", "1d", 0.5, 0.5, 0.5], ["O", "2h", 0.5, 0.5, 0.1359], ["O", "4i", 0, 0.5, 0.3397]], "relaxed_in": "r²SCAN", "starting_structure": "a guess, made by putting other elements into a structure that a learned potential had relaxed, and scaling its cell"}, "ground_state": {"method": "r²SCAN", "program": "dft", "energy_above_hull_meV_per_atom": 132, "magnetic_order": "antiferromagnetic"}, "notes_on_the_results": {"notes": ["Electrons: 0.37 mₑ in the ab plane and over 34000 along c, with a harmonic mean of 0.55. Their density-of-states mass, with all bands and valleys, is 1.26 mₑ. At the edge's own wavevector, the next band of its spin lies 0.10 eV higher. Among the states within 0.1 eV of the edge, that vertical distance falls to about 0.08 eV.", "Holes: 1.91 mₑ in the ab plane and 84 along c, with a harmonic mean of 2.84. Their density-of-states mass, with all bands and valleys, is 5.84 mₑ. Two bands of one spin meet at the edge, to within 5 meV.", "The magnetic cell is twice as large as the crystal's primitive cell. That folds the bands, so the next band can be the same one, brought from another wavevector."]}, "run_times": {"this_property": ["r²SCAN single point with band energies, 7 runs (22 atoms, 128 k-points, spin-polarised): from 13 s (bands at 2 k-points) to 89 s (bands at 320 k-points) on 16 vCPUs (Intel Xeon), summing to 6.1 min.", "BoltzTraP2, band interpolation and Boltzmann transport (22 atoms, 16 bands, 542 irreducible k-points): 25 s on 4 vCPUs (AMD EPYC).", "Together these used 99 vCPU-minutes."]}}